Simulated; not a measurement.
{"material": "Cmc2₁ Si₂N₂O(110) on P2₁/c La₂SiO₅(010)", "family": "junctions of semiconductors and insulators", "design": {"substrate": "La2SiO5", "film": "Si2N2O", "fit": 1}, "method": "One abrupt interface between two stoichiometric slabs in vacuum, at 0 K, with the film strained to the substrate. Indices are on the axes of each space group's standard setting. Each crystal was relaxed beforehand in r²SCAN+rVV10 in VASP. The learned potential PET-MAD ranked its faces and endings, and with D3 chose the arrangement, and but for magnetic metals and some other magnets set the film's thinning and inner displacements and each slab's far face, which DFT holds as they are. r²SCAN+rVV10 in our DFT code (PAW, 480 eV, dipole correction) relaxed up to 6 Å on each side of the interface, and the same atoms of each slab alone, for up to three pairs of endings. The values are those of the pair with the highest work of separation less the cost of its two cuts, which is the potential's less what the bare slabs gain in DFT. Band edges are those of the unstrained bulk crystals in HSE06, plus any spin–orbit shift from r²SCAN in VASP, lined up by the atoms' potentials in each slab's middle, and followed to the interface along any field there.", "check_against_measurements": {"summary": "The valence offsets were compared with published measurements on 103 pairs, whatever face was measured, and the conduction offsets on 40, many of them derived from measured gaps. They were 0.91 and 0.93 eV off (root mean square). Half of the valence offsets were within 0.38 eV, but 19 missed by over 1 eV, and the worst by 3.9 eV. Sorted afterwards, those with a face that is said to be made neutral by a partly filled plane, or with a warning of a field, did no better than predicting no change, and those with a gap of over 6 eV were about 1.2 eV off. The work and the dipole are unchecked. About a fifth of the library was added after this comparison: most of its magnets, ordered alloys and semimetals, every crystal of over 24 atoms, and those with Pr, Nd or a noble gas.", "properties": {"valence offset": {"bar": "missed, with a mean error in a change of 0.92 eV, against a bar of 0.35 and 1.76 for predicting no change", "least_change_taken_as_resolved": "0.95 eV"}, "conduction offset": {"bar": "missed, with a mean error in a change of 0.70 eV, against a bar of 0.35 and 1.42 for predicting no change", "least_change_taken_as_resolved": "0.95 eV"}}}, "warnings": ["Only those faces of La₂SiO₅ that have small cells were tried, so it may have one of lower energy.", "Nothing tests how far the two crystals would react in time, or whether this interface could be grown. Other faces, endings or oxygen contents can give very different values."], "substrate": {"formula": "La2SiO5", "space_group": "P2_1/c", "lattice_lengths_A": [9.279, 7.502, 7.012], "face": "(010)", "cells_in_the_ending": 1, "outer_planes_before_relaxing": "O, La₂O₂ at 0.8 Å, SiO at 1.3 Å, O at 1.6 Å", "on_the_relaxed_bare_face": "each element's outermost atom lies at a depth of 0.0 Å for O, 0.9 Å for La and 1.2 Å for Si", "hse06_gap_eV": 6.24, "r2scan_rvv10_gap_without_spin_orbit_coupling_eV": 5.07, "spin_orbit_coupling_included": true, "bare_ionisation_energy_eV": 6.88, "bare_electron_affinity_eV": 0.64}, "film": {"formula": "Si2N2O", "space_group": "Cmc2_1", "lattice_lengths_A": [8.874, 5.489, 4.849], "face": "(110)", "cells_in_the_ending": 1, "outer_planes_before_relaxing": "SiN, O at 0.6 Å, N at 1.2 Å, Si₂ at 1.6 Å", "on_the_relaxed_bare_face": "each element's outermost atom lies at a depth of 0.0 Å for N, 0.4 Å for Si and 0.5 Å for O", "note": "The lattice lengths are the unstrained crystal's, and the bare levels the strained film's.", "hse06_gap_eV": 6.65, "r2scan_rvv10_gap_without_spin_orbit_coupling_eV": 5.54, "spin_orbit_coupling_included": false, "bare_ionisation_energy_eV": 7.83, "bare_electron_affinity_eV": 1.18}, "fit": "5 cells of Si₂N₂O(110) on 2 of La₂SiO₅(010), with [1-12] along [001], in 123.3 Å² and 360 atoms; the film is strained by +2.0% and −4.4% in the plane and +0.0% along its normal", "values": {"valence_offset_eV": 0.31, "conduction_offset_eV": 0.72, "work_of_separation_J_per_m2": 1.73, "shortest_distance_across_A": 1.62, "interface_dipole_eV": 1.26, "alignment": "staggered (type II), with the lower conduction edge in La₂SiO₅ and the higher valence edge in Si₂N₂O"}, "standard_errors": {}, "definitions": {"valence_offset_eV": "The film's valence edge less the substrate's.", "conduction_offset_eV": "The film's conduction edge less the substrate's.", "work_of_separation_J_per_m2": "The energy to part the interface into two relaxed slabs, with the film still strained.", "shortest_distance_across_A": "The shortest distance between an atom of the substrate and one of the film.", "interface_dipole_eV": "How far joining raises the film's levels against the substrate's, from where a common vacuum level puts them."}, "search": ["the learned potential PET-MAD, with D3's dispersion, relaxed 32 placings, and has a work of separation of 1.79 J/m² for this one", "La₂SiO₅ ends, before relaxing and in one cell of its face, in O, La₂O₂ at 0.8 Å, SiO at 1.3 Å, O at 1.6 Å", "Si₂N₂O ends, before relaxing and in one cell of its face, in SiN, O at 0.6 Å, N at 1.2 Å, Si₂ at 1.6 Å"], "other_endings": [], "bonding": "shortest distance across 1.62 Å (Si–O, the film's atom first); contacts within 1.17 times their covalent radii and 0.7 Å of both atoms' shortest: Si–O 2.4 per nm² at 1.62–1.67 Å, N–La 3.2 per nm² at 2.50–2.92 Å, O–La 0.8 per nm² at 2.62 Å", "structure": {"cell_A": [[7.012, 0.0, 0.0], [1.088, 17.588, 0.0], [0.0, 0.0, 50.4]], "symbols": "O La O O La Si O O O O Si La O O La O O La O O La Si O O O O Si La O O La O O La O O La Si O O O O Si La O O La O O La O O La Si O O O O Si La O O La O O La O O La Si O O O O Si La O O La O O La O O La Si O O O O Si La O O La O O La O O La Si O O O O Si La O O La O O La O O La Si O O O O Si La O O La O O La O O La Si O O O O Si La O O La O O La O O La Si O O O O Si La O O La O N Si O N Si Si N O Si N N Si O N Si Si N O Si N N Si O N Si Si N O Si N N Si O N Si Si N O Si N N Si O N Si Si N O Si N N Si O N Si Si N O Si N N Si O N Si Si N O Si N N Si O N Si Si N O Si N N Si O N Si Si N O Si N N Si O N Si Si N O Si N N Si O N Si Si N O Si N N Si O N Si Si N O Si N N Si O N Si Si N O Si N N Si O N Si Si N O Si N N Si O N Si Si N O Si N N Si O N Si Si N O Si N N Si O N Si Si N O Si N N Si O N Si Si N O Si N N Si O N Si Si N O Si N N Si O N Si Si N O Si N", "substrate_atoms": 160, "positions_from_the_learned_potential_A": [[6.73, 3.74, 6.78], [0.92, 5.48, 7.83], [6.83, 1.08, 7.57], [1.03, 7.81, 7.58], [5.91, 8.63, 7.63], [6.63, 2.65, 7.94], [5.76, 6.3, 8.02], [3.27, 5.42, 8.37], [0.81, 3.13, 9.0], [5.29, 2.62, 8.94], [4.55, 6.11, 9.09], [5.16, 0.14, 9.26], [2.8, 0.94, 9.38], [4.35, 7.7, 9.5], [3.1, 3.39, 9.78], [4.91, 5.21, 10.39], [1.33, 5.25, 10.42], [6.54, 3.4, 11.14], [0.95, 7.77, 11.28], [6.35, 1.0, 11.3], [1.57, 0.08, 11.33], [1.12, 6.2, 11.7], [1.72, 2.57, 11.76], [4.19, 3.19, 12.02], [6.88, 5.59, 12.56], [2.35, 6.22, 12.81], [2.91, 2.63, 12.86], [2.44, 8.69, 13.21], [4.71, 7.8, 13.23], [3.11, 1.05, 13.27], [4.55, 5.37, 13.43], [2.68, 3.58, 14.13], [6.18, 3.58, 14.17], [1.04, 5.37, 14.88], [6.62, 1.05, 15.04], [1.2, 7.8, 15.08], [5.95, 8.69, 15.09], [6.42, 2.63, 15.44], [5.85, 6.22, 15.5], [3.38, 5.59, 15.75], [0.67, 3.2, 16.31], [5.21, 2.58, 16.56], [4.64, 6.17, 16.61], [5.11, 0.1, 16.96], [2.85, 0.99, 16.98], [4.44, 7.74, 17.02], [3.01, 3.42, 17.18], [4.88, 5.21, 17.89], [1.37, 5.21, 17.92], [6.52, 3.42, 18.63], [0.94, 7.74, 18.79], [6.35, 0.99, 18.83], [1.61, 0.1, 18.85], [1.13, 6.17, 19.2], [1.7, 2.58, 19.25], [4.18, 3.2, 19.5], [6.86, 5.62, 20.02], [2.32, 6.21, 20.33], [2.93, 2.6, 20.35], [2.44, 8.74, 20.78], [4.66, 7.84, 20.72], [3.18, 1.04, 20.76], [4.54, 5.44, 20.83], [2.73, 3.54, 21.64], [6.1, 3.81, 21.79], [0.96, 5.46, 22.36], [0.18, 1.42, 21.86], [1.24, 7.8, 22.64], [5.88, 8.75, 22.75], [6.62, 2.64, 22.77], [5.76, 6.32, 22.87], [3.31, 5.5, 23.31], [0.8, 3.27, 23.71], [5.31, 2.02, 23.57], [4.63, 6.15, 24.03], [5.09, 0.09, 24.87], [2.71, 0.92, 24.86], [4.32, 7.62, 24.57], [3.22, 3.19, 24.09], [5.19, 4.85, 24.91], [3.77, 12.53, 6.78], [4.97, 14.27, 7.83], [3.87, 9.87, 7.57], [5.08, 16.6, 7.58], [2.95, 17.43, 7.63], [3.67, 11.44, 7.94], [2.8, 15.09, 8.02], [7.32, 14.22, 8.37], [4.86, 11.93, 9.0], [2.33, 11.42, 8.94], [1.59, 14.9, 9.09], [2.2, 8.94, 9.26], [6.85, 9.73, 9.38], [1.39, 16.5, 9.5], [7.15, 12.19, 9.78], [1.95, 14.01, 10.39], [5.38, 14.05, 10.42], [3.57, 12.19, 11.14], [5.0, 16.56, 11.28], [3.38, 9.79, 11.3], [5.62, 8.87, 11.33], [5.17, 15.0, 11.7], [5.77, 11.36, 11.76], [1.23, 11.99, 12.02], [3.92, 14.38, 12.56], [6.4, 15.01, 12.81], [6.96, 11.42, 12.86], [6.49, 17.49, 13.21], [1.75, 16.59, 13.23], [7.16, 9.84, 13.27], [1.58, 14.17, 13.43], [6.73, 12.38, 14.13], [3.22, 12.38, 14.17], [5.09, 14.17, 14.88], [3.66, 9.84, 15.04], [5.25, 16.59, 15.08], [2.99, 17.49, 15.09], [3.46, 11.42, 15.44], [2.89, 15.01, 15.5], [7.42, 14.38, 15.75], [4.72, 12.0, 16.31], [2.25, 11.37, 16.56], [1.68, 14.96, 16.61], [2.15, 8.9, 16.96], [6.9, 9.79, 16.98], [1.48, 16.54, 17.02], [7.06, 12.22, 17.18], [1.92, 14.01, 17.89], [5.42, 14.01, 17.92], [3.55, 12.22, 18.63], [4.99, 16.54, 18.79], [3.39, 9.79, 18.83], [5.66, 8.9, 18.85], [5.18, 14.96, 19.2], [5.75, 11.37, 19.25], [1.22, 12.0, 19.5], [3.92, 14.36, 20.04], [6.36, 15.03, 20.33], [6.96, 11.38, 20.36], [6.62, 17.54, 20.91], [1.81, 16.52, 20.71], [7.15, 9.82, 20.76], [1.54, 14.14, 20.81], [6.69, 12.32, 21.62], [3.13, 12.41, 21.78], [4.96, 14.17, 22.3], [3.65, 9.9, 22.66], [5.26, 16.69, 22.87], [3.04, 17.52, 22.6], [3.47, 11.49, 23.08], [2.77, 15.09, 23.07], [7.29, 14.4, 22.92], [4.8, 12.16, 23.75], [2.31, 11.41, 24.21], [1.32, 15.3, 23.75], [2.14, 8.91, 24.57], [7.03, 9.88, 24.33], [7.99, 16.87, 23.67], [7.12, 12.13, 24.34], [1.1, 14.73, 25.23], [6.74, 3.84, 43.62], [1.0, 4.72, 43.19], [2.5, 4.18, 43.06], [0.66, 6.15, 42.38], [1.92, 7.29, 42.17], [3.07, 3.12, 41.92], [5.16, 5.25, 41.64], [6.9, 3.22, 40.96], [3.87, 5.5, 40.51], [3.08, 3.99, 40.45], [1.46, 2.33, 38.94], [2.81, 3.34, 38.89], [7.17, 6.07, 38.39], [2.39, 4.59, 37.78], [3.64, 5.69, 37.45], [0.83, 5.08, 37.28], [6.93, 3.67, 36.97], [1.68, 1.62, 36.35], [1.66, 7.43, 35.84], [0.87, 5.93, 35.79], [6.25, 4.28, 34.28], [0.6, 5.28, 34.22], [1.94, 4.5, 33.72], [7.2, 6.53, 33.11], [1.43, 7.64, 32.79], [2.61, 3.51, 32.62], [1.7, 2.1, 32.3], [6.48, 3.57, 31.68], [3.45, 5.85, 31.19], [2.65, 4.34, 31.08], [0.98, 2.7, 29.57], [2.43, 3.59, 29.54], [6.86, 6.82, 28.79], [2.15, 4.79, 28.29], [3.3, 6.05, 28.2], [0.85, 5.04, 27.23], [6.66, 3.92, 27.3], [1.39, 1.99, 26.95], [0.75, 7.45, 27.53], [0.73, 6.34, 26.25], [2.76, 7.36, 43.62], [4.02, 8.24, 43.19], [5.52, 7.69, 43.06], [3.68, 9.67, 42.38], [4.94, 10.8, 42.17], [6.1, 6.63, 41.92], [1.17, 8.77, 41.64], [2.91, 6.74, 40.96], [6.89, 9.02, 40.51], [6.1, 7.51, 40.45], [4.48, 5.84, 38.94], [5.84, 6.86, 38.89], [3.18, 9.59, 38.39], [5.42, 8.1, 37.78], [6.66, 9.21, 37.45], [3.85, 8.59, 37.28], [2.94, 7.19, 36.97], [4.7, 5.14, 36.35], [4.68, 10.95, 35.84], [3.89, 9.45, 35.79], [2.26, 7.8, 34.28], [3.63, 8.8, 34.22], [4.96, 8.01, 33.72], [3.21, 10.05, 33.11], [4.45, 11.16, 32.79], [5.63, 7.02, 32.62], [4.72, 5.62, 32.3], [2.49, 7.09, 31.68], [6.45, 9.37, 31.21], [5.7, 7.86, 31.12], [4.17, 6.13, 29.66], [5.44, 7.26, 29.54], [2.71, 9.98, 29.22], [4.88, 8.52, 28.51], [6.12, 9.61, 28.19], [3.28, 8.96, 28.08], [2.41, 7.51, 27.99], [4.44, 5.64, 27.12], [3.95, 11.24, 26.95], [3.22, 9.83, 26.62], [1.79, 14.39, 43.62], [3.05, 15.28, 43.19], [4.55, 14.73, 43.06], [2.72, 16.7, 42.38], [2.88, 0.25, 42.17], [5.13, 13.67, 41.92], [7.21, 15.8, 41.64], [1.94, 13.77, 40.96], [5.92, 16.05, 40.51], [5.13, 14.55, 40.45], [3.51, 12.88, 38.94], [4.87, 13.89, 38.89], [2.21, 16.62, 38.39], [4.45, 15.14, 37.78], [5.7, 16.25, 37.45], [2.88, 15.63, 37.28], [1.98, 14.23, 36.97], [3.73, 12.18, 36.35], [2.62, 0.4, 35.84], [2.92, 16.48, 35.79], [1.29, 14.83, 34.28], [2.66, 15.84, 34.22], [3.99, 15.05, 33.72], [2.24, 17.09, 33.11], [2.4, 0.61, 32.79], [4.66, 14.06, 32.62], [3.76, 12.66, 32.3], [1.53, 14.12, 31.68], [5.49, 16.42, 31.16], [4.69, 14.93, 31.13], [3.08, 13.22, 29.65], [4.42, 14.27, 29.57], [1.82, 16.99, 29.18], [4.01, 15.49, 28.43], [5.27, 16.56, 28.08], [2.41, 16.06, 27.95], [1.46, 14.63, 27.86], [3.23, 12.65, 27.03], [2.14, 0.62, 26.39], [2.32, 16.86, 26.5], [5.78, 10.87, 43.62], [7.04, 11.76, 43.19], [1.53, 11.21, 43.06], [6.71, 13.19, 42.38], [0.95, 14.32, 42.17], [2.11, 10.15, 41.92], [4.19, 12.29, 41.64], [5.93, 10.26, 40.96], [2.9, 12.54, 40.51], [2.11, 11.03, 40.45], [7.5, 9.36, 38.94], [1.85, 10.37, 38.89], [6.2, 13.1, 38.39], [1.43, 11.62, 37.78], [2.67, 12.73, 37.45], [6.87, 12.11, 37.28], [5.97, 10.71, 36.97], [0.71, 8.66, 36.35], [7.7, 14.47, 35.84], [6.91, 12.97, 35.79], [5.28, 11.32, 34.28], [6.65, 12.32, 34.22], [0.97, 11.53, 33.72], [6.23, 13.57, 33.11], [7.48, 14.68, 32.79], [1.64, 10.54, 32.62], [0.74, 9.14, 32.3], [5.52, 10.61, 31.68], [2.46, 12.89, 31.21], [1.62, 11.43, 31.16], [7.0, 9.77, 29.64], [1.35, 10.77, 29.61], [5.74, 13.43, 29.14], [0.95, 11.98, 28.47], [2.16, 13.15, 28.23], [6.39, 12.52, 27.96], [5.46, 11.1, 27.66], [7.22, 8.94, 27.15], [7.3, 14.68, 26.63], [6.45, 13.27, 26.49], [3.72, 0.32, 43.62], [4.99, 1.21, 43.19], [6.49, 0.66, 43.06], [4.65, 2.63, 42.38], [5.9, 3.77, 42.17], [1.14, 17.19, 41.92], [2.14, 1.73, 41.64], [4.97, 17.29, 40.96], [0.85, 1.98, 40.51], [0.05, 0.48, 40.45], [6.53, 16.4, 38.94], [7.89, 17.41, 38.89], [4.14, 2.55, 38.39], [6.38, 1.07, 37.78], [0.62, 2.18, 37.45], [4.82, 1.56, 37.28], [3.91, 0.16, 36.97], [6.76, 15.69, 36.35], [5.65, 3.92, 35.84], [4.86, 2.41, 35.79], [3.23, 0.76, 34.28], [4.59, 1.77, 34.22], [5.93, 0.98, 33.72], [4.17, 3.02, 33.11], [5.42, 4.12, 32.79], [7.68, 17.58, 32.62], [6.78, 16.17, 32.3], [3.46, 0.05, 31.68], [0.4, 2.34, 31.16], [6.59, 0.86, 31.12], [6.09, 16.77, 29.58], [6.38, 0.19, 29.54], [3.71, 2.69, 29.12], [5.97, 1.39, 28.33], [0.24, 2.44, 28.02], [4.37, 1.91, 27.83], [3.61, 0.44, 27.37], [6.33, 16.02, 26.88], [5.16, 4.31, 26.48], [4.33, 2.87, 26.45]], "relaxed_positions_A": [[6.73, 3.74, 6.78], [0.92, 5.48, 7.83], [6.83, 1.08, 7.57], [1.03, 7.81, 7.58], [5.91, 8.63, 7.63], [6.63, 2.65, 7.94], [5.76, 6.3, 8.02], [3.27, 5.42, 8.37], [0.81, 3.13, 9.0], [5.29, 2.62, 8.94], [4.55, 6.11, 9.09], [5.16, 0.14, 9.26], [2.8, 0.94, 9.38], [4.35, 7.7, 9.5], [3.1, 3.39, 9.78], [4.91, 5.21, 10.39], [1.33, 5.25, 10.42], [6.54, 3.4, 11.14], [0.95, 7.77, 11.28], [6.35, 1.0, 11.3], [1.57, 0.08, 11.33], [1.12, 6.2, 11.7], [1.72, 2.57, 11.76], [4.19, 3.19, 12.02], [6.88, 5.59, 12.56], [2.35, 6.22, 12.81], [2.91, 2.63, 12.86], [2.44, 8.69, 13.21], [4.71, 7.8, 13.23], [3.11, 1.05, 13.27], [4.55, 5.37, 13.43], [2.68, 3.58, 14.13], [6.18, 3.58, 14.17], [1.04, 5.37, 14.88], [6.62, 1.05, 15.04], [1.2, 7.8, 15.08], [5.95, 8.69, 15.09], [6.42, 2.63, 15.44], [5.85, 6.22, 15.5], [3.38, 5.59, 15.75], [0.67, 3.2, 16.31], [5.21, 2.58, 16.56], [4.64, 6.17, 16.61], [5.11, 0.1, 16.96], [2.85, 0.99, 16.98], [4.44, 7.74, 17.02], [3.01, 3.42, 17.18], [4.88, 5.21, 17.89], [1.37, 5.21, 17.92], [6.52, 3.42, 18.63], [0.94, 7.74, 18.79], [6.35, 0.99, 18.83], [1.61, 0.1, 18.85], [1.13, 6.17, 19.2], [1.7, 2.58, 19.25], [4.18, 3.2, 19.5], [6.86, 5.61, 20.03], [2.31, 6.22, 20.34], [2.93, 2.6, 20.35], [2.43, 8.74, 20.77], [4.66, 7.85, 20.72], [3.18, 1.03, 20.76], [4.53, 5.44, 20.83], [2.74, 3.53, 21.65], [6.1, 3.81, 21.78], [0.95, 5.44, 22.34], [0.15, 1.41, 21.89], [1.22, 7.79, 22.66], [5.89, 8.74, 22.75], [6.6, 2.64, 22.78], [5.75, 6.32, 22.87], [3.29, 5.49, 23.33], [0.78, 3.27, 23.72], [5.28, 2.04, 23.59], [4.62, 6.15, 24.04], [5.06, 0.08, 24.86], [2.68, 0.92, 24.86], [4.32, 7.61, 24.59], [3.2, 3.21, 24.13], [5.17, 4.85, 24.93], [3.77, 12.53, 6.78], [4.97, 14.27, 7.83], [3.87, 9.87, 7.57], [5.08, 16.6, 7.58], [2.95, 17.43, 7.63], [3.67, 11.44, 7.94], [2.8, 15.09, 8.02], [7.32, 14.22, 8.37], [4.86, 11.93, 9.0], [2.33, 11.42, 8.94], [1.59, 14.9, 9.09], [2.2, 8.94, 9.26], [6.85, 9.73, 9.38], [1.39, 16.5, 9.5], [7.15, 12.19, 9.78], [1.95, 14.01, 10.39], [5.38, 14.05, 10.42], [3.57, 12.19, 11.14], [5.0, 16.56, 11.28], [3.38, 9.79, 11.3], [5.62, 8.87, 11.33], [5.17, 15.0, 11.7], [5.77, 11.36, 11.76], [1.23, 11.99, 12.02], [3.92, 14.38, 12.56], [6.4, 15.01, 12.81], [6.96, 11.42, 12.86], [6.49, 17.49, 13.21], [1.75, 16.59, 13.23], [7.16, 9.84, 13.27], [1.58, 14.17, 13.43], [6.73, 12.38, 14.13], [3.22, 12.38, 14.17], [5.09, 14.17, 14.88], [3.66, 9.84, 15.04], [5.25, 16.59, 15.08], [2.99, 17.49, 15.09], [3.46, 11.42, 15.44], [2.89, 15.01, 15.5], [7.42, 14.38, 15.75], [4.72, 12.0, 16.31], [2.25, 11.37, 16.56], [1.68, 14.96, 16.61], [2.15, 8.9, 16.96], [6.9, 9.79, 16.98], [1.48, 16.54, 17.02], [7.06, 12.22, 17.18], [1.92, 14.01, 17.89], [5.42, 14.01, 17.92], [3.55, 12.22, 18.63], [4.99, 16.54, 18.79], [3.39, 9.79, 18.83], [5.66, 8.9, 18.85], [5.18, 14.96, 19.2], [5.75, 11.37, 19.25], [1.22, 12.0, 19.5], [3.92, 14.35, 20.05], [6.36, 15.04, 20.34], [6.96, 11.39, 20.36], [6.61, 17.53, 20.89], [1.8, 16.53, 20.71], [7.15, 9.82, 20.77], [1.54, 14.14, 20.82], [6.71, 12.33, 21.63], [3.13, 12.41, 21.8], [4.96, 14.17, 22.29], [3.65, 9.9, 22.66], [5.25, 16.67, 22.9], [3.03, 17.53, 22.58], [3.48, 11.49, 23.09], [2.77, 15.09, 23.07], [7.29, 14.39, 22.94], [4.81, 12.15, 23.76], [2.34, 11.4, 24.24], [1.33, 15.29, 23.77], [2.14, 8.91, 24.57], [7.05, 9.89, 24.31], [7.99, 16.86, 23.71], [7.13, 12.13, 24.34], [1.16, 14.7, 25.25], [6.73, 3.85, 43.63], [0.99, 4.73, 43.2], [2.48, 4.18, 43.07], [0.65, 6.16, 42.39], [1.9, 7.29, 42.18], [3.06, 3.12, 41.94], [5.14, 5.26, 41.65], [6.89, 3.23, 40.97], [3.86, 5.51, 40.52], [3.06, 4.0, 40.46], [1.45, 2.33, 38.96], [2.8, 3.34, 38.9], [7.15, 6.07, 38.4], [2.38, 4.59, 37.79], [3.63, 5.7, 37.46], [0.81, 5.08, 37.29], [6.92, 3.68, 36.98], [1.67, 1.63, 36.36], [1.64, 7.44, 35.85], [0.86, 5.94, 35.8], [6.24, 4.29, 34.29], [0.59, 5.29, 34.24], [1.92, 4.5, 33.73], [7.18, 6.54, 33.12], [1.42, 7.65, 32.8], [2.59, 3.51, 32.63], [1.69, 2.11, 32.31], [6.47, 3.58, 31.69], [3.43, 5.85, 31.2], [2.64, 4.34, 31.09], [0.97, 2.7, 29.58], [2.43, 3.58, 29.55], [6.85, 6.83, 28.82], [2.16, 4.77, 28.29], [3.31, 6.05, 28.2], [0.88, 5.0, 27.2], [6.66, 3.9, 27.29], [1.4, 1.98, 26.96], [0.75, 7.43, 27.53], [0.73, 6.32, 26.26], [2.74, 7.36, 43.63], [4.01, 8.25, 43.2], [5.51, 7.7, 43.07], [3.67, 9.68, 42.39], [4.93, 10.81, 42.18], [6.08, 6.64, 41.94], [1.16, 8.78, 41.65], [2.9, 6.75, 40.97], [6.88, 9.02, 40.52], [6.09, 7.52, 40.46], [4.47, 5.85, 38.96], [5.82, 6.86, 38.9], [3.17, 9.59, 38.4], [5.4, 8.11, 37.79], [6.65, 9.22, 37.46], [3.84, 8.6, 37.29], [2.93, 7.2, 36.98], [4.69, 5.15, 36.36], [4.67, 10.96, 35.85], [3.88, 9.46, 35.8], [2.25, 7.81, 34.29], [3.61, 8.81, 34.24], [4.95, 8.02, 33.73], [3.2, 10.06, 33.12], [4.44, 11.17, 32.8], [5.62, 7.03, 32.63], [4.71, 5.63, 32.31], [2.48, 7.1, 31.69], [6.43, 9.38, 31.21], [5.69, 7.86, 31.13], [4.16, 6.14, 29.68], [5.44, 7.27, 29.55], [2.69, 9.94, 29.26], [4.87, 8.52, 28.52], [6.12, 9.6, 28.17], [3.27, 8.96, 28.08], [2.42, 7.5, 27.98], [4.47, 5.65, 27.15], [3.96, 11.25, 26.89], [3.2, 9.84, 26.64], [1.78, 14.4, 43.63], [3.04, 15.28, 43.2], [4.54, 14.74, 43.07], [2.7, 16.71, 42.39], [2.87, 0.26, 42.18], [5.12, 13.68, 41.94], [7.2, 15.81, 41.65], [1.93, 13.78, 40.97], [5.91, 16.06, 40.52], [5.12, 14.55, 40.46], [3.5, 12.89, 38.96], [4.86, 13.9, 38.9], [2.2, 16.63, 38.4], [4.44, 15.15, 37.79], [5.68, 16.25, 37.46], [2.87, 15.64, 37.29], [1.96, 14.23, 36.98], [3.72, 12.18, 36.36], [2.61, 0.41, 35.85], [2.91, 16.49, 35.8], [1.28, 14.84, 34.29], [2.65, 15.84, 34.24], [3.98, 15.06, 33.73], [2.23, 17.09, 33.12], [2.39, 0.61, 32.8], [4.65, 14.07, 32.63], [3.74, 12.66, 32.31], [1.51, 14.13, 31.69], [5.48, 16.42, 31.17], [4.69, 14.92, 31.13], [3.07, 13.22, 29.66], [4.42, 14.25, 29.58], [1.82, 16.99, 29.21], [4.02, 15.48, 28.43], [5.28, 16.55, 28.07], [2.41, 16.05, 27.97], [1.46, 14.62, 27.89], [3.25, 12.67, 27.04], [2.14, 0.6, 26.4], [2.31, 16.85, 26.53], [5.76, 10.88, 43.63], [7.03, 11.77, 43.2], [1.52, 11.22, 43.07], [6.69, 13.19, 42.39], [0.94, 14.33, 42.18], [2.09, 10.16, 41.94], [4.18, 12.29, 41.65], [5.92, 10.26, 40.97], [2.89, 12.54, 40.52], [2.1, 11.04, 40.46], [7.49, 9.37, 38.96], [1.83, 10.38, 38.9], [6.19, 13.11, 38.4], [1.41, 11.63, 37.79], [2.66, 12.74, 37.46], [6.86, 12.12, 37.29], [5.95, 10.72, 36.98], [0.7, 8.67, 36.36], [7.69, 14.48, 35.85], [6.9, 12.97, 35.8], [5.27, 11.32, 34.29], [6.64, 12.33, 34.24], [0.96, 11.54, 33.73], [6.22, 13.58, 33.12], [7.46, 14.68, 32.8], [1.63, 10.55, 32.63], [0.72, 9.14, 32.31], [5.5, 10.61, 31.69], [2.45, 12.9, 31.22], [1.61, 11.43, 31.17], [6.97, 9.79, 29.65], [1.34, 10.77, 29.62], [5.74, 13.4, 29.15], [0.96, 11.97, 28.46], [2.17, 13.14, 28.23], [6.4, 12.5, 27.95], [5.47, 11.08, 27.61], [7.22, 8.92, 27.15], [7.32, 14.68, 26.63], [6.45, 13.28, 26.49], [3.71, 0.33, 43.63], [4.98, 1.21, 43.2], [6.47, 0.67, 43.07], [4.64, 2.64, 42.39], [5.89, 3.78, 42.18], [1.13, 17.19, 41.94], [2.12, 1.74, 41.65], [4.95, 17.3, 40.97], [0.83, 1.99, 40.52], [0.04, 0.48, 40.46], [6.52, 16.4, 38.96], [7.88, 17.42, 38.9], [4.13, 2.56, 38.4], [6.37, 1.08, 37.79], [0.61, 2.18, 37.46], [4.8, 1.57, 37.29], [3.9, 0.16, 36.98], [6.74, 15.7, 36.36], [5.63, 3.92, 35.85], [4.84, 2.42, 35.8], [3.21, 0.77, 34.29], [4.58, 1.77, 34.24], [5.91, 0.99, 33.73], [4.16, 3.02, 33.12], [5.41, 4.13, 32.8], [7.67, 17.58, 32.63], [6.77, 16.18, 32.31], [3.45, 0.06, 31.69], [0.39, 2.35, 31.17], [6.58, 0.86, 31.13], [6.08, 16.77, 29.58], [6.38, 0.18, 29.56], [3.7, 2.65, 29.15], [5.97, 1.38, 28.34], [0.24, 2.43, 28.03], [4.36, 1.9, 27.84], [3.61, 0.43, 27.37], [6.34, 16.01, 26.88], [5.16, 4.31, 26.49], [4.3, 2.89, 26.47]], "largest_force_eV_per_A": 0.03}, "run_times": ["structure search with the learned potential PET-MAD and D3 (360 atoms): 1,215 s on 16 vCPUs (AMD EPYC).", "r²SCAN+rVV10 potentials and edges of a bulk crystal in our DFT code, 2 runs (10 to 32 atoms): 12 to 19 s each on 16 vCPUs (AMD EPYC, Intel Xeon).", "HSE06 band edges of a bulk crystal in our DFT code (32 atoms): 12 s on 60 vCPUs (AMD EPYC).", "HSE06 band edges of a bulk crystal in our DFT code (10 atoms): 7 s on 16 vCPUs (AMD EPYC).", "r²SCAN+rVV10 relaxation of a slab in our DFT code, 3 runs (160 to 360 atoms): 178 to 2,117 s each on 16 vCPUs (Intel Xeon).", "r²SCAN+rVV10 single point of a slab in our DFT code (360 atoms): 459 s on 60 vCPUs (Intel Xeon).", "r²SCAN+rVV10 single point of a slab in our DFT code, 2 runs (160 to 200 atoms): 151 to 275 s each on 16 vCPUs (Intel Xeon)."]}